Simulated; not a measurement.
{"formula": "Fr2BiF6", "space_group": "P-3m1", "property": "effective masses", "method": {"name": "r²SCAN without spin–orbit coupling or phonons, as the bare bands' conductivity masses, averaged over each edge's carriers at 300 K", "program": "The DFT code and BoltzTraP2 26.3.1"}, "notes": ["A carrier's mass is the harmonic mean over directions.", "The distance to the next band is the least at one k-point, among the states within 0.1 eV of the edge.", "The masses are averaged over magnetic domains.", "The moments are held in their order, which a real crystal may have lost at 300 K. Another order, even of nearly the same energy, can halve or double a heavy mass.", "The remaining notes are on the crystal's structure and ground state.", "Nearly all the compounds of Fr from which the hull is built are copies of like elements' compounds, so a missing competing phase is likelier than usual.", "r²SCAN can choose the wrong magnetic order, or give one to a crystal that really has none."], "caution": "Some of these results are doubtful; see the notes after them.", "values": {"electron_mass_mₑ": 7.3, "electron_masses_by_direction_mₑ": {"in the ab plane": 6.6, "along c": 9.4}, "electron_density_of_states_mass_mₑ": 5.1, "effective_density_of_conduction_states_at_300_K_per_cm3": 2.9e+20, "distance_to_the_next_conduction_band_of_its_spin_eV": 5.0, "hole_mass_mₑ": 16, "hole_masses_by_direction_mₑ": {"in the ab plane": 14, "along c": 23}, "hole_density_of_states_mass_mₑ": 15, "effective_density_of_valence_states_at_300_K_per_cm3": 1.4e+21, "distance_to_the_next_valence_band_of_its_spin_eV": 2.37}, "structure": {"cell": {"a": 6.636, "c": 5.096}, "sites": [["Fr", "2d", "1/3", "2/3", 0.2974], ["Bi", "1a", 0, 0, 0], ["F", "6i", 0.1568, 0.8432, 0.7732]], "relaxed_in": "r²SCAN", "starting_structure": "a guess, made by putting other elements into another crystal's structure, with its cell estimated from like compounds, by learned potentials and a fit to DFT's volumes"}, "ground_state": {"method": "r²SCAN", "program": "dft", "energy_above_hull_meV_per_atom": 12, "magnetic_order": "antiferromagnetic"}, "notes_on_the_results": {"notes": ["The gap of these bands, 0.59 eV, is well under HSE06's, 1.46, so their edges may be other states than the real ones, or have other shapes.", "The magnetic cell is twice as large as the crystal's primitive cell. That folds the bands, so the next band can be the same one, brought from another wavevector.", "The remaining notes are on the crystal's structure and ground state.", "Each spin is spread over several atoms or lies between them. The spin density's absolute value adds up to 1.11 μB per formula unit, and the moments within atomic spheres, without their signs, to 0.87. The state that counts as parallel spins has a net moment of 1.00 μB per formula unit.", "Where a spin is spread over several atoms, as here, the gap in r²SCAN was typically about half of HSE06's in our tests.", "By the formula's charges, its Bi has a partly filled s shell, so in the real crystal those ions may split into two valences, and have no moments. In our tests the lowest forms of BaBiO₃, SrBiO₃ and BiO₂ had two Bi sites and no moments."], "on_the_method": {"known_error": "We have no test on magnets or on bands as narrow as its electrons' and holes', whose masses depend strongly on the functional, and whose real carriers often hop as small polarons."}}, "run_times": {"this_property": ["r²SCAN single point with band energies (18 atoms, 144 k-points, bands at 43 k-points, spin-polarised): 2.5 min on 4 vCPUs (Intel Xeon).", "r²SCAN single point with band energies, 3 runs (18 atoms, 144 k-points, spin-polarised): from 56 s (bands at 132 k-points) to 5.5 min (bands at 320 k-points) on 16 vCPUs (Intel Xeon), summing to 8.7 min.", "BoltzTraP2, band interpolation and Boltzmann transport (18 atoms, 4 bands, 135 irreducible k-points): 4 s on 4 vCPUs (AMD EPYC).", "Together these used 2.5 vCPU-hours."]}}